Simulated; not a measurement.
{"formula": "Sr4IrGa", "space_group": "C2/c", "property": "Bader charges", "method": {"name": "r²SCAN, with Bader's analysis of the density", "program": "our DFT code", "known_error": "In our tests on over 100 crystals, our DFT code's and VASP's mean charges of an element differed by 0.01 e in the median, and by about 0.3 e at most, in perchlorates, where our DFT code's match a calculation with all the electrons."}, "notes": ["Sites are numbered by element in the order of the structure's list, and are given only where an element's atoms differ by 0.05 e or more.", "A Bader charge is not an oxidation state: in a salt it's usually smaller, and in an alloy it also counts how the atoms share the space.", "Our own script averages the atoms' charges, and gives any maximum of the density on a bond between two like atoms of a non-metal or metalloid to those atoms.", "Electrons between the atoms, as in an electride, count as an atom's unless the density has a maximum there.", "The values leave out spin–orbit coupling."], "values": {"mean_charges_e": {"Sr": 1.14, "Ir": -2.06, "Ga": -2.5}, "charges_of_unlike_sites_e": {"Sr1": 1.11, "Sr2": 1.18}, "mean_basin_volumes_Å3": {"Sr": 25.1, "Ir": 38.3, "Ga": 65.1}}, "structure": {"cell": {"a": 8.977, "b": 14.004, "c": 6.723, "beta": 105.13}, "sites": [["Sr", "8f", 0.108, 0.1663, 0.0349], ["Sr", "8f", 0.2081, 0.4294, 0.4179], ["Ir", "4e", 0, 0.0012, 0.25], ["Ga", "4e", 0, 0.6367, 0.25]], "relaxed_in": "r²SCAN", "starting_structure": "a guess, made by putting other elements into a known structure and scaling its cell"}, "ground_state": {"method": "r²SCAN", "program": "our DFT code", "energy_above_hull_meV_per_atom": 92, "magnetic_order": "none"}, "run_times": {"this_property": ["Our DFT code, r²SCAN single point with Bader charges (12 atoms, 252 k-points): 17 s on 16 vCPUs (AMD EPYC)."]}}